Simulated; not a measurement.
{"formula": "Cs4CuP2Cl12", "space_group": "C2/m", "property": "Bader charges", "method": {"name": "r²SCAN+rVV10, with Bader's analysis of the density", "program": "our DFT code", "known_error": "In our tests on over 100 crystals, our DFT code's and VASP's mean charges of an element differed by 0.01 e in the median, and by about 0.3 e at most, in perchlorates, where our DFT code's match a calculation with all the electrons."}, "notes": ["Sites are numbered by element in the order of the structure's list, and are given only where an element's atoms differ by 0.05 e or more.", "A Bader charge is not an oxidation state: in a salt it's usually smaller, and in an alloy it also counts how the atoms share the space.", "Our own script averages the atoms' charges, and gives any maximum of the density on a bond between two like atoms of a non-metal or metalloid to those atoms.", "The remaining notes are on the crystal's structure and ground state.", "Without a U, the gap in r²SCAN+rVV10 of a compound with moments on an open d shell can be several times too narrow.", "r²SCAN+rVV10 can choose the wrong magnetic order, or give one to a crystal that really has none."], "structure": {"cell": {"a": 12.654, "b": 7.167, "c": 12.687, "beta": 111.59}, "sites": [["Cs", "4i", 0.1279, 0, 0.3642], ["Cs", "4i", 0.3791, 0, 0.1175], ["Cu", "2a", 0, 0, 0], ["P", "4i", 0.235, 0, 0.7319], ["Cl", "4i", 0.1342, 0, 0.8552], ["Cl", "4i", 0.3606, 0, 0.6217], ["Cl", "8j", 0.115, 0.2255, 0.1121], ["Cl", "8j", 0.1339, 0.2216, 0.6321]], "relaxed_in": "r²SCAN+rVV10", "starting_structure": "a guess, made by putting other elements into another crystal's structure, and relaxing or resizing it with learned potentials"}, "values": {"mean_charges_e": {"Cs": 0.87, "Cu": 0.97, "P": 1.34, "Cl": -0.6}, "charges_of_unlike_sites_e": {"Cl1": -0.59, "Cl2": -0.63, "Cl3": -0.64, "Cl4": -0.53}, "mean_basin_volumes_Å3": {"Cs": 35.5, "Cu": 11.3, "P": 13.0, "Cl": 29.5}}, "ground_state": {"method": "r²SCAN+rVV10", "program": "our DFT code", "energy_above_hull_meV_per_atom": 0, "magnetic_order": "antiferromagnetic"}, "run_times": {"this_property": ["Our DFT code, r²SCAN+rVV10 single point with Bader charges (38 atoms, 54 k-points, spin-polarised): 3.5 min on 16 vCPUs (Intel Xeon)."]}}